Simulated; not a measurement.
{"formula": "RaBi2O4", "space_group": "C2/m", "property": "Bader charges", "method": {"name": "r²SCAN+rVV10, with Bader's analysis of the density", "program": "our DFT code", "known_error": "In our tests on over 100 crystals, our DFT code's and VASP's mean charges of an element differed by 0.01 e in the median, and by about 0.3 e at most, in perchlorates, where our DFT code's match a calculation with all the electrons."}, "notes": ["Sites are numbered by element in the order of the structure's list, and are given only where an element's atoms differ by 0.05 e or more.", "A Bader charge is not an oxidation state: in a salt it's usually smaller, and in an alloy it also counts how the atoms share the space.", "Our own script averages the atoms' charges, and gives any maximum of the density on a bond between two like atoms of a non-metal or metalloid to those atoms.", "The values leave out spin–orbit coupling.", "The remaining notes are on the crystal's structure and ground state.", "Nearly all the compounds of Ra from which the hull is built are copies of like elements' compounds, so a missing competing phase is likelier than usual.", "Without spin–orbit coupling, a wide gap in r²SCAN+rVV10 of an oxide of Bi is typically within about 10% of the measured edge of absorption.", "With spin–orbit coupling a gap in r²SCAN+rVV10 is usually too narrow, so it needn't be nearer the real one than the gap without."], "caution": "The crystal's structure or ground state is in some doubt; see the notes after the results.", "structure": {"cell": {"a": 19.815, "b": 4.47, "c": 6.186, "beta": 90.95}, "sites": [["Ra", "4i", 0.2309, 0, 0.2685], ["Bi", "4i", 0.0974, 0, 0.8204], ["Bi", "4i", 0.4316, 0, 0.7394], ["O", "4i", 0.0815, 0, 0.164], ["O", "4i", 0.1994, 0, 0.8396], ["O", "4i", 0.3405, 0, 0.5834], ["O", "4i", 0.404, 0, 0.0708]], "relaxed_in": "r²SCAN+rVV10", "starting_structure": "a guess, made by putting other elements into another crystal's structure, with its cell estimated from like compounds, by learned potentials and a fit to DFT's volumes"}, "values": {"mean_charges_e": {"Ra": 1.64, "Bi": 1.75, "O": -1.28}, "charges_of_unlike_sites_e": {"O1": -1.27, "O2": -1.31, "O3": -1.31, "O4": -1.24}, "mean_basin_volumes_Å3": {"Ra": 26.4, "Bi": 24.0, "O": 15.6}}, "ground_state": {"method": "r²SCAN+rVV10", "program": "our DFT code", "energy_above_hull_meV_per_atom": 0, "magnetic_order": "none"}, "notes_on_the_results": {"notes": ["The remaining notes are on the crystal's structure and ground state.", "The crystal's relaxation moved far from the starting structure."]}, "run_times": {"this_property": ["Our DFT code, r²SCAN+rVV10 single point with Bader charges (14 atoms, 144 k-points): 11 s on 16 vCPUs (AMD EPYC)."]}}